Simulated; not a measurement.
{"formula": "Ra3CeSe7", "space_group": "Imm2", "property": "electric field gradients and quadrupole couplings", "method": {"name": "r²SCAN+rVV10", "program": "dft", "known_error": "In our tests on 74 crystals, 83 quadrupole couplings of various elements lay typically 10% from the measured ones, and within 25% four times in five, though small ones can be far off."}, "notes": ["The gradients are for atoms at rest. Vzz is the tensor's principal value of largest size. A site's number counts its element's sites in the structure's order.", "Spin–orbit coupling is left out, which can move the gradients at and beside Ce. In our tests it moved some heavy elements' by next to nothing, and Bi's in Bi₂Se₃ by over half.", "We haven't compared a gradient at Ra1 and Ra2 with measurement, so the known error doesn't cover it.", "The remaining notes are on the crystal's structure and ground state.", "Nearly all the compounds of Ra from which the hull is built are copies of like elements' compounds, so a missing competing phase is likelier than usual.", "r²SCAN leaves the 4f electron of trivalent Ce at the Fermi level, which can make an insulator a metal. A partly filled 4f shell has several states in r²SCAN, and a calculation can end in one that is up to 0.1 eV per atom above the lowest.", "With spin–orbit coupling a gap in r²SCAN+rVV10 is usually too narrow, so it needn't be nearer the real one than the gap without."], "caution": "Some of these results are doubtful; see the notes after them.", "values": {"sites": {"Ra1": {"Vzz_1e21_V_per_m2": -5.03, "asymmetry": 0.91}, "Ra2": {"Vzz_1e21_V_per_m2": 16.0, "asymmetry": 0.42}, "Ce": {"Vzz_1e21_V_per_m2": -4.29, "asymmetry": 0.21, "Vzz_axis": "along b (towards a neighbouring Se)"}, "Se1": {"Vzz_1e21_V_per_m2": -4.0, "asymmetry": 0.65}, "Se2": {"Vzz_1e21_V_per_m2": 56.7, "asymmetry": 0.21}, "Se3": {"Vzz_1e21_V_per_m2": 4.55, "asymmetry": 0.28}, "Se4": {"Vzz_1e21_V_per_m2": 55.3, "asymmetry": 0.16}}}, "structure": {"cell": {"a": 5.868, "b": 12.669, "c": 9.672}, "sites": [["Ra", "2a", 0, 0, 0], ["Ra", "4d", 0, 0.2585, 0.2934], ["Ce", "2b", 0, 0.5, 0.9121], ["Se", "2a", 0, 0, 0.3603], ["Se", "4c", 0.2976, 0, 0.6947], ["Se", "4d", 0, 0.2715, 0.9494], ["Se", "4d", 0, 0.4061, 0.6233]], "relaxed_in": "r²SCAN+rVV10", "starting_structure": "a guess, made by putting other elements into another crystal's structure, with its cell estimated from like compounds, by learned potentials and a fit to DFT's volumes"}, "ground_state": {"method": "r²SCAN+rVV10", "program": "dft", "energy_above_hull_meV_per_atom": 8, "magnetic_order": "none"}, "notes_on_the_results": {"notes": ["Where the asymmetry is near 1, Vzz's sign and axis say little.", "The remaining notes are on the crystal's structure and ground state.", "At its size, the gap in r²SCAN+rVV10 is typically 20 to 40% too narrow, by our tests, and can be under half the real one.", "Its Ce comes out tetravalent, with no moment, which is doubtful in a compound without N, O, F or Cl: in our tests Ce was trivalent in all 30 such compounds that had a gap and a measured structure, though most of their formulas ask for that. So the real crystal, if it exists, may have moments on Ce, and then a narrower gap or none, whatever the method's usual error."]}, "run_times": {"this_property": ["r²SCAN+rVV10 single point with electric field gradients (11 atoms, 135 k-points): 72 s on 4 vCPUs (AMD EPYC)."]}}